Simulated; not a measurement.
{"formula": "Ra2LaPtO6", "space_group": "Fm-3m", "property": "magnetic ground state among collinear orders", "method": {"name": "r²SCAN", "program": "dft", "known_error": "On oxides and halides that come out as metals without a U in our tests, it told rightly whether a magnet has a net moment or is an antiferromagnet in 25 of 44, and gave moments to 32 of 38 that have no magnetic order."}, "notes": ["The moments are spins alone, and a site's is that within a sphere whose radius is about 0.4 of its atom's shortest bond.", "The values with spin–orbit coupling rest on a further run, with no atom moved and the spins started along c. All the others leave it out.", "Nearly all the compounds of Ra from which the hull is built are copies of like elements' compounds, so a missing competing phase is likelier than usual.", "Without a U, r²SCAN can turn an insulating oxide or halide with moments into a metal.", "The magnetic orders were compared without spin–orbit coupling, which is strong on Pt, and can change which is lowest.", "r²SCAN can give a metal moments that are too large, or that the real one lacks, and can choose the wrong order."], "caution": "Some of these results are doubtful; see the notes after them.", "structure": {"cell": {"a": 8.66}, "sites": [["Ra", "8c", 0.25, 0.25, 0.25], ["La", "4a", 0, 0, 0], ["Pt", "4b", 0.5, 0.5, 0.5], ["O", "24e", 0.2707, 0, 0]], "relaxed_in": "r²SCAN", "starting_structure": "a guess, made by putting other elements into another crystal's structure, with its cell estimated from like compounds, by learned potentials and a fit to DFT's volumes"}, "values": {"magnetic_order": "ferromagnetic", "kind_of_order_is_decided_in_this_method": true, "net_moment_μB_per_formula_unit": 1.0, "magnetisation_T": 0.072, "site_moments_μB": {"Pt": 0.35, "O": 0.09}, "spin_polarisation_at_fermi_level_percent": -100, "whole_band_gap_of_the_insulating_spin_eV": 2.99, "with_spin_orbit": {"sizes_of_spin_moments_μB": {"Pt": 0.2}, "net_spin_moment_μB_per_formula_unit": 0.56}, "without_it_on_the_same_k_points": {"sizes_of_spin_moments_μB": {"Pt": 0.35}, "net_spin_moment_μB_per_formula_unit": 1.0}, "list_of_orders": [{"order": "parallel spins", "energy_meV_per_magnetic_atom": 0}, {"order": "spins opposed in 1/4 of the Pt–Pt pairs at 6.12 Å", "energy_meV_per_magnetic_atom": 13.4}, {"order": "spins opposed in half of the Pt–Pt pairs at 6.12 Å", "energy_meV_per_magnetic_atom": 27}, {"order": "spins opposed in 2/3 of the Pt–Pt pairs at 6.12 Å (0.2 μB on Pt)", "energy_meV_per_magnetic_atom": 41}]}, "ground_state": {"method": "r²SCAN", "program": "dft", "energy_above_hull_meV_per_atom": 0}, "notes_on_the_results": {"notes": ["By their coarse meshes of k-points, the list's energies can be several meV off.", "The polarisation is averaged over about 0.1 eV, and is negative since it favours the minority spin.", "This is the lowest state found from nine collinear starts. The list's distances and energies, per Pt, are from rougher runs with fewer k-points, on the structure relaxed from parallel spins. With the full k-points, and relaxed only where that promised a gain, the best other state of short period (spins opposed in half of the pairs at 6.12 Å) lies 28 meV per Pt higher. An order that turns over less often, as with two layers up and two down, or unevenly, as with one spin in four, lies closer to parallel spins, at +15.2 meV per Pt with the full k-points, but isn't counted as the best other state. The list leaves out the state without moments, which lies at +51.", "The Pt ions lie on a symmetry axis and, by a rough count from the net moment, may have their d level partly filled. Uniform strains that split it led to no clearly lower state, but no run started from a Jahn–Teller distortion that alternates from ion to ion. So r²SCAN could have missed a gap that needs such a distortion, or an order of the orbitals or charges.", "It is a half-metal, with its gap in the majority spin."]}}